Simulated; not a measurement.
{"material": "Pm-3m Ni₃Si(100) on I4mm BaSrTi₂O₆(110) [perovskite (100)]", "family": "metals on semiconductors and insulators", "design": {"substrate": "BaSrTi2O6", "film": "Ni3Si", "fit": 1}, "method": "One abrupt interface between two stoichiometric slabs in vacuum, at 0 K, with the film strained to the substrate. Indices are on the axes of each space group's standard setting. Each crystal was relaxed beforehand in r²SCAN+rVV10 in VASP. The learned potential PET-MAD ranked its faces and endings, and with D3 chose the arrangement, and but for magnetic metals and some other magnets set the film's thinning and inner displacements and each slab's far face, which DFT holds as they are. r²SCAN+rVV10 in our DFT code (PAW, 480 eV, dipole correction) relaxed up to 6 Å on each side of the interface, and the same atoms of each slab alone, for up to three pairs of endings. The values are those of the pair with the highest work of separation less the cost of its two cuts, which is the potential's less what the bare slabs gain in DFT. Band edges are those of the unstrained bulk crystals in HSE06, plus any spin–orbit shift from r²SCAN in VASP, lined up by the atoms' potentials in each slab's middle, and followed to the interface along any field there.", "check_against_measurements": {"summary": "The barriers were compared with published measurements on 249 pairs, whatever face was measured and with a pair's two barriers related by its measured gap, and were 0.45 eV off for electrons and 0.53 for holes (root mean square), with the largest misses on wide gaps. Their differences between two substrates under one metal beat predicting none, though for electrons only narrowly without the gaps of over 5 eV, but those between two metals on one substrate didn't: they were 0.44 eV off against 0.38, though 70% of those measured at 0.2 eV or more had the right sign. The works were compared with those of 62 pairs, mostly from liquid drops on ceramics or glass and then raised by 28% (the median by which the solid metals' calculated surface energies exceed their liquids' measured surface tensions), and were 0.76 J/m² too high on average, most of all on nitrides, SiC and diamond, and their differences were worse than predicting none (1.04 against 0.54 J/m²). The dipole is unchecked. Where two metals' barriers were calculated to differ by 0.65 eV or more, the measured difference was typically a third of that, so a ranking of metals is the calculation's, and may not hold in real contacts. The 25 electron barriers that were calculated at 0.6 eV or less, with 1.5 eV or more for holes, were 0.5 eV too low on average. About a fifth of the library was added after this comparison: most of its magnets, ordered alloys and semimetals, every crystal of over 24 atoms, and those with Pr, Nd or a noble gas. Eleven electron barriers with those metals, seven of them Cr's, were then 0.77 eV off, or 0.43 without Cr on BN, which was 2.2 eV too low. Three more were stopped unfinished.", "properties": {"electron barrier": {"bar": "missed, with an error in a change of substrate of 0.63 eV, against a bar of 0.40 and 1.31 for predicting no change", "least_change_taken_as_resolved": "0.65 eV"}, "hole barrier": {"bar": "missed, with an error in a change of substrate of 0.80 eV, against a bar of 0.40 and 1.71 for predicting no change", "least_change_taken_as_resolved": "0.8 eV"}}, "failed": {"a barrier's change between two metals on one substrate": "an error of 0.44 eV, against a bar of 0.40 and 0.38 for predicting no change", "work of separation": "an error in a change of 1.04 J/m², against a bar of 0.45 and 0.54 for predicting no change"}}, "known_limit": "Against measurements of liquid metals on crystals with a gap, this method's works of separation did worse than predicting no change. They are those of ideal, clean faces, and can be many times the measured ones, above all on diamond, SiC and nitrides. Our DFT code often warns that a k-mesh, which is shifted off Γ, lacks the crystal's symmetry. For 107 bulk crystals with that warning, the HSE06 gaps were within 0.1 eV of VASP's. Its effect on the slabs is untested.", "warnings": ["BaSrTi₂O₆ is a small ordered cell, which stands for a crystal whose mixed atoms are usually disordered. Its gap and band edges may differ from a random one's by a few tenths of an eV.", "Nothing tests how far the two crystals would react in time, or whether this interface could be grown. Other faces, endings or oxygen contents can give very different values."], "caution": "Some of these results are doubtful; see the notes after them.", "substrate": {"formula": "BaSrTi2O6", "space_group": "I4mm", "lattice_lengths_A": [5.577, 5.577, 7.928], "face": "(110)", "cells_in_the_ending": 1, "outer_planes_before_relaxing": "Ti₂O₄, BaSrO₂ at 2.0 Å", "on_the_relaxed_bare_face": "each element's outermost atom lies at a depth of 0.0 Å for O, 0.1 Å for Ti, 1.8 Å for Sr and 1.9 Å for Ba", "hse06_gap_eV": 3.31, "r2scan_rvv10_gap_without_spin_orbit_coupling_eV": 2.23, "spin_orbit_coupling_included": true, "bare_ionisation_energy_eV": 7.29, "bare_electron_affinity_eV": 3.99}, "film": {"formula": "Ni3Si", "space_group": "Pm-3m", "lattice_lengths_A": [3.458, 3.458, 3.458], "face": "(100)", "cells_in_the_ending": 1, "outer_planes_before_relaxing": "Ni₂, NiSi at 1.7 Å", "on_the_relaxed_bare_face": "each element's outermost atom lies at a depth of 0.0 Å for Ni and 1.5 Å for Si", "note": "The lattice lengths are the unstrained crystal's, and the bare levels the strained film's.", "bare_work_function_eV": 4.99}, "fit": "5 cells of Ni₃Si(100) on 2 of BaSrTi₂O₆(110), with [02-1] along [1-10], in 62.5 Å² and 180 atoms; the film is strained by +2.5% and +2.0% in the plane and −2.2% along its normal", "values": {"electron_barrier_eV": 0.4, "hole_barrier_eV": 2.9, "work_of_separation_J_per_m2": 2.39, "shortest_distance_across_A": 1.9, "interface_dipole_eV": 0.6}, "standard_errors": {"electron_barrier_eV": 0.2, "hole_barrier_eV": 0.2, "interface_dipole_eV": 0.2}, "definitions": {"electron_barrier_eV": "The substrate's conduction edge less the Fermi level.", "hole_barrier_eV": "The Fermi level less the substrate's valence edge.", "work_of_separation_J_per_m2": "The energy to part the interface into two relaxed slabs, with the film still strained.", "shortest_distance_across_A": "The shortest distance between an atom of the substrate and one of the film.", "interface_dipole_eV": "How far joining raises the film's levels against the substrate's, from where a common vacuum level puts them.", "standard_errors": "Rough allowances for tied endings, a field in a slab, charge in r²SCAN's bands or a semimetal's gap on the k-mesh. They aren't statistical, and leave out the method's own error."}, "search": ["the learned potential PET-MAD, with D3's dispersion, relaxed 32 placings of 4 pairs of endings, and has a work of separation of 2.50 J/m² for this one", "BaSrTi₂O₆ ends, before relaxing and in one cell of its face, in Ti₂O₄, BaSrO₂ at 2.0 Å", "Ni₃Si ends, before relaxing and in one cell of its face, in Ni₂, NiSi at 1.7 Å", "BaSrTi₂O₆'s indices are on its ordered cell's axes, and its (110) is the (100) face of its parent perovskite"], "other_endings": ["in the same DFT with Ni₃Si ending in NiSi, Ni₂ at 1.7 Å, which ranks 0.62 J/m² behind: electron barrier 0.23 eV, hole barrier 3.07 eV, dipole +0.16 eV and work of separation 1.75 J/m², with a bare work function of 4.38 eV for Ni₃Si and Si–O nearest across (its joined cell's furthest atom, of Ni, moved 0.71 Å; less sure, for charge in r²SCAN's own bands)", "in the same DFT with BaSrTi₂O₆ ending in BaSrO₂, Ti₂O₄ at 2.0 Å, which ranks 1.29 J/m² behind: electron barrier 0.68 eV, hole barrier 2.62 eV, dipole +3.43 eV and work of separation 1.11 J/m², with a bare ionisation energy of 4.18 eV for BaSrTi₂O₆ and Ni–O nearest across (its joined cell's furthest atom, of Ni, moved 0.51 Å)"], "bonding": "shortest distance across 1.90 Å (Ni–O, the film's atom first); contacts within 1.17 times their covalent radii and 0.7 Å of both atoms' shortest: Ni–O 12.8 per nm² at 1.90–1.96 Å, Ni–Ti 6.4 per nm² at 2.42–2.64 Å", "structure": {"cell_A": [[5.563, 5.591, 0.0], [-5.62, 5.591, 0.0], [0.0, 0.0, 44.8]], "symbols": "Ba Sr O O O Ti Ti O O O Ba Sr O O O Ti Ti O O O Ba Sr O O O Ti Ti O O O Ba Sr O O O Ti Ti O O O Ba Sr O O O Ti Ti O O O Ba Sr O O O Ti Ti O O O Ba Sr O O O Ti Ti O O O Ba Sr O O O Ti Ti O O O Ba Sr O O O Ti Ti O O O Ba Sr O O O Ti Ti O O O Ni Si Ni Ni Ni Si Ni Ni Ni Si Ni Ni Ni Si Ni Ni Ni Si Ni Ni Ni Si Ni Ni Ni Si Ni Ni Ni Si Ni Ni Ni Si Ni Ni Ni Si Ni Ni Ni Si Ni Ni Ni Si Ni Ni Ni Si Ni Ni Ni Si Ni Ni Ni Si Ni Ni Ni Si Ni Ni Ni Si Ni Ni Ni Si Ni Ni Ni Si Ni Ni Ni Si Ni Ni", "substrate_atoms": 100, "positions_from_the_learned_potential_A": [[2.77, 2.82, 6.68], [-0.03, 5.6, 6.96], [-2.9, 5.63, 6.69], [-0.08, 8.46, 6.69], [1.34, 4.23, 8.63], [2.76, 5.6, 8.59], [-0.01, 2.8, 8.59], [4.12, 4.24, 8.61], [1.35, 1.45, 8.62], [-1.47, 7.03, 8.6], [-0.05, 5.61, 10.64], [2.78, 2.81, 10.64], [-0.11, 8.43, 10.62], [-2.87, 5.65, 10.62], [-1.49, 7.04, 12.57], [-0.01, 2.79, 12.57], [2.77, 5.59, 12.57], [1.33, 1.46, 12.57], [4.11, 4.25, 12.57], [1.32, 4.25, 12.58], [2.76, 2.82, 14.55], [-0.04, 5.6, 14.55], [-2.88, 5.64, 14.55], [-0.09, 8.44, 14.55], [1.32, 4.25, 16.51], [2.77, 5.59, 16.52], [-0.01, 2.79, 16.52], [4.11, 4.25, 16.52], [1.33, 1.46, 16.52], [-1.49, 7.04, 16.52], [-0.05, 5.62, 18.49], [2.77, 2.8, 18.49], [-0.1, 8.44, 18.49], [-2.87, 5.65, 18.49], [-1.46, 7.03, 20.46], [-0.04, 2.78, 20.44], [2.74, 5.58, 20.43], [1.35, 1.48, 20.46], [4.1, 4.24, 20.45], [1.32, 4.27, 20.47], [2.74, 2.83, 22.4], [-0.05, 5.61, 22.41], [-2.86, 5.64, 22.43], [-0.09, 8.45, 22.45], [1.53, 4.05, 24.43], [2.73, 5.62, 24.38], [-0.06, 2.82, 24.4], [4.34, 4.46, 24.39], [1.14, 1.23, 24.36], [-1.66, 7.23, 24.43], [-2.82, 2.82, 6.68], [0.0, 0.01, 6.96], [2.69, 5.63, 6.69], [-0.05, 2.87, 6.69], [1.31, 9.82, 8.63], [-2.83, 5.6, 8.59], [-0.04, 8.4, 8.59], [-1.47, 4.24, 8.61], [1.32, 7.04, 8.62], [4.12, 7.03, 8.6], [-0.02, 0.02, 10.64], [-2.81, 2.81, 10.64], [-0.08, 2.84, 10.62], [2.72, 5.65, 10.62], [-1.46, 1.45, 12.57], [-0.04, 8.39, 12.57], [-2.82, 5.59, 12.57], [1.3, 7.05, 12.57], [-1.48, 4.25, 12.57], [1.29, 9.84, 12.58], [-2.83, 2.82, 14.55], [5.56, 5.6, 14.55], [2.71, 5.64, 14.55], [-0.06, 2.85, 14.55], [1.29, 9.84, 16.51], [-2.82, 5.59, 16.52], [-0.04, 8.39, 16.52], [-1.48, 4.25, 16.52], [1.3, 7.05, 16.52], [-1.46, 1.45, 16.52], [5.54, 5.62, 18.49], [2.75, 8.39, 18.49], [-0.07, 2.84, 18.49], [2.72, 5.65, 18.49], [-1.43, 1.44, 20.46], [-0.07, 8.38, 20.43], [-2.85, 5.57, 20.42], [1.32, 7.07, 20.45], [-1.49, 4.24, 20.45], [-4.27, 4.27, 20.47], [2.71, 8.41, 22.4], [5.52, 5.61, 22.4], [2.73, 5.64, 22.43], [-0.06, 2.86, 22.44], [-4.06, 4.06, 24.43], [-2.86, 5.62, 24.33], [-0.09, 8.41, 24.4], [-1.25, 4.46, 24.37], [1.11, 6.82, 24.37], [-1.63, 1.64, 24.43], [-0.63, 6.76, 38.12], [-1.76, 8.99, 37.99], [-0.08, 8.43, 36.42], [-2.31, 7.31, 36.42], [-0.63, 6.76, 34.73], [-1.76, 8.99, 34.71], [-0.08, 8.43, 33.05], [-2.31, 7.31, 33.05], [-0.63, 6.75, 31.36], [-1.76, 8.99, 31.36], [-0.08, 8.43, 29.56], [-2.28, 7.3, 29.73], [-0.71, 6.56, 28.01], [-1.9, 9.04, 27.98], [-0.08, 8.44, 26.81], [-2.2, 7.34, 26.25], [2.73, 5.64, 38.12], [1.6, 7.87, 37.99], [3.28, 7.31, 36.42], [1.05, 6.19, 36.42], [2.73, 5.64, 34.73], [1.6, 7.87, 34.71], [3.28, 7.31, 33.05], [1.05, 6.2, 33.05], [2.73, 5.64, 31.36], [1.6, 7.87, 31.36], [3.3, 7.31, 29.68], [1.05, 6.22, 29.69], [2.72, 5.64, 27.97], [1.73, 7.82, 27.98], [3.46, 7.28, 26.29], [1.08, 6.38, 26.26], [-1.73, 3.4, 38.12], [-2.86, 5.64, 37.99], [-1.18, 5.08, 36.42], [-3.41, 3.96, 36.42], [-1.73, 3.4, 34.73], [-2.86, 5.64, 34.71], [-1.18, 5.08, 33.05], [-3.41, 3.96, 33.05], [-1.73, 3.4, 31.36], [-2.86, 5.64, 31.36], [-1.2, 5.05, 29.74], [-3.45, 3.97, 29.73], [-1.92, 3.49, 28.01], [-2.86, 5.64, 27.81], [-1.14, 4.96, 26.22], [-3.52, 3.93, 26.25], [1.63, 2.28, 38.12], [0.5, 4.52, 37.99], [2.18, 3.96, 36.42], [-0.05, 2.84, 36.42], [1.63, 2.28, 34.73], [0.5, 4.52, 34.71], [2.18, 3.96, 33.05], [-0.05, 2.84, 33.05], [1.63, 2.28, 31.36], [0.5, 4.52, 31.36], [2.16, 3.96, 29.68], [-0.05, 2.84, 29.56], [1.81, 2.19, 28.01], [0.54, 4.65, 27.99], [2.0, 3.99, 26.29], [-0.05, 2.85, 26.81], [0.47, 10.11, 38.12], [-0.6, 1.16, 37.99], [-4.54, 6.2, 36.42], [4.41, 5.08, 36.42], [0.47, 10.11, 34.73], [-0.6, 1.16, 34.71], [-4.54, 6.2, 33.05], [4.41, 5.08, 33.05], [0.47, 10.11, 31.36], [-0.6, 1.16, 31.36], [-4.53, 6.23, 29.74], [4.4, 5.06, 29.69], [0.55, 10.31, 28.01], [-0.64, 1.04, 27.99], [-4.58, 6.32, 26.21], [4.38, 4.9, 26.27]], "relaxed_positions_A": [[2.77, 2.82, 6.68], [-0.03, 5.6, 6.96], [-2.9, 5.63, 6.69], [-0.08, 8.46, 6.69], [1.34, 4.23, 8.63], [2.76, 5.6, 8.59], [-0.01, 2.8, 8.59], [4.12, 4.24, 8.61], [1.35, 1.45, 8.62], [-1.47, 7.03, 8.6], [-0.05, 5.61, 10.64], [2.78, 2.81, 10.64], [-0.11, 8.43, 10.62], [-2.87, 5.65, 10.62], [-1.49, 7.04, 12.57], [-0.01, 2.79, 12.57], [2.77, 5.59, 12.57], [1.33, 1.46, 12.57], [4.11, 4.25, 12.57], [1.32, 4.25, 12.58], [2.76, 2.82, 14.55], [-0.04, 5.6, 14.55], [-2.88, 5.64, 14.55], [-0.09, 8.44, 14.55], [1.32, 4.25, 16.51], [2.77, 5.59, 16.52], [-0.01, 2.79, 16.52], [4.11, 4.25, 16.52], [1.33, 1.46, 16.52], [-1.49, 7.04, 16.52], [-0.05, 5.62, 18.49], [2.77, 2.8, 18.49], [-0.1, 8.44, 18.49], [-2.87, 5.65, 18.49], [-1.47, 7.02, 20.46], [-0.02, 2.79, 20.47], [2.76, 5.59, 20.44], [1.35, 1.47, 20.46], [4.1, 4.24, 20.45], [1.31, 4.26, 20.47], [2.75, 2.84, 22.43], [-0.04, 5.61, 22.42], [-2.87, 5.64, 22.42], [-0.09, 8.44, 22.44], [1.5, 4.06, 24.42], [2.73, 5.63, 24.36], [-0.05, 2.83, 24.44], [4.33, 4.43, 24.38], [1.16, 1.23, 24.38], [-1.66, 7.2, 24.45], [-2.82, 2.82, 6.68], [0.0, 0.01, 6.96], [2.69, 5.63, 6.69], [-0.05, 2.87, 6.69], [1.31, 9.82, 8.63], [-2.83, 5.6, 8.59], [-0.04, 8.4, 8.59], [-1.47, 4.24, 8.61], [1.32, 7.04, 8.62], [4.12, 7.03, 8.6], [-0.02, 0.02, 10.64], [-2.81, 2.81, 10.64], [-0.08, 2.84, 10.62], [2.72, 5.65, 10.62], [-1.46, 1.45, 12.57], [-0.04, 8.39, 12.57], [-2.82, 5.59, 12.57], [1.3, 7.05, 12.57], [-1.48, 4.25, 12.57], [1.29, 9.84, 12.58], [-2.83, 2.82, 14.55], [5.56, 5.6, 14.55], [2.71, 5.64, 14.55], [-0.06, 2.85, 14.55], [1.29, 9.84, 16.51], [-2.82, 5.59, 16.52], [-0.04, 8.39, 16.52], [-1.48, 4.25, 16.52], [1.3, 7.05, 16.52], [-1.46, 1.45, 16.52], [5.54, 5.62, 18.49], [2.75, 8.39, 18.49], [-0.07, 2.84, 18.49], [2.72, 5.65, 18.49], [-1.44, 1.44, 20.46], [-0.05, 8.39, 20.47], [-2.83, 5.59, 20.43], [1.32, 7.06, 20.45], [-1.5, 4.24, 20.45], [-4.28, 4.26, 20.47], [2.72, 8.41, 22.43], [5.52, 5.61, 22.42], [2.72, 5.64, 22.41], [-0.06, 2.85, 22.44], [-4.07, 4.07, 24.44], [-2.86, 5.63, 24.31], [-0.08, 8.42, 24.45], [-1.27, 4.44, 24.39], [1.12, 6.84, 24.38], [-1.61, 1.61, 24.43], [-0.63, 6.75, 38.17], [-1.76, 8.99, 38.04], [-0.08, 8.43, 36.46], [-2.32, 7.31, 36.46], [-0.64, 6.75, 34.77], [-1.76, 8.99, 34.76], [-0.08, 8.43, 33.09], [-2.31, 7.31, 33.09], [-0.63, 6.75, 31.4], [-1.76, 8.99, 31.4], [-0.08, 8.43, 29.55], [-2.28, 7.3, 29.77], [-0.73, 6.54, 28.03], [-1.92, 9.05, 28.0], [-0.08, 8.43, 26.87], [-2.22, 7.36, 26.26], [2.73, 5.63, 38.17], [1.6, 7.87, 38.04], [3.28, 7.31, 36.46], [1.05, 6.19, 36.46], [2.72, 5.63, 34.77], [1.6, 7.87, 34.76], [3.28, 7.31, 33.09], [1.05, 6.19, 33.09], [2.73, 5.63, 31.4], [1.6, 7.87, 31.4], [3.3, 7.31, 29.72], [1.05, 6.22, 29.72], [2.73, 5.63, 28.0], [1.75, 7.81, 28.0], [3.46, 7.27, 26.3], [1.09, 6.38, 26.28], [-1.73, 3.4, 38.17], [-2.86, 5.63, 38.04], [-1.18, 5.07, 36.46], [-3.42, 3.96, 36.46], [-1.74, 3.4, 34.77], [-2.86, 5.63, 34.76], [-1.18, 5.08, 33.09], [-3.42, 3.96, 33.09], [-1.74, 3.4, 31.4], [-2.87, 5.63, 31.4], [-1.19, 5.04, 29.78], [-3.45, 3.96, 29.77], [-1.93, 3.51, 28.03], [-2.86, 5.63, 27.84], [-1.12, 4.97, 26.23], [-3.51, 3.9, 26.26], [1.63, 2.28, 38.17], [0.5, 4.51, 38.04], [2.18, 3.96, 36.46], [-0.06, 2.84, 36.46], [1.62, 2.28, 34.77], [0.5, 4.52, 34.76], [2.18, 3.96, 33.09], [-0.06, 2.84, 33.09], [1.63, 2.28, 31.4], [0.5, 4.52, 31.4], [2.15, 3.96, 29.72], [-0.06, 2.84, 29.56], [1.82, 2.16, 28.03], [0.55, 4.66, 28.01], [1.99, 3.99, 26.3], [-0.06, 2.84, 26.86], [0.47, 10.11, 38.17], [-0.6, 1.16, 38.04], [-4.54, 6.19, 36.46], [4.41, 5.07, 36.46], [0.47, 10.11, 34.77], [-0.6, 1.16, 34.76], [-4.55, 6.19, 33.09], [4.41, 5.08, 33.09], [0.47, 10.11, 31.4], [-0.61, 1.16, 31.4], [-4.54, 6.23, 29.78], [4.4, 5.05, 29.72], [0.57, 10.32, 28.03], [-0.66, 1.01, 28.01], [-4.6, 6.29, 26.23], [4.37, 4.89, 26.28]], "largest_force_eV_per_A": 0.029}, "notes_on_the_results": {"warnings": ["The Fermi level has reached r²SCAN's own conduction band, whose carriers hold it back, so the barriers are less sure. The edges are read just behind the relaxed atoms."]}, "run_times": ["structure search with the learned potential PET-MAD and D3 (180 atoms): 403 s on 16 vCPUs (AMD EPYC).", "r²SCAN+rVV10 potentials and edges of a bulk crystal in our DFT code (10 atoms): 10 s on 16 vCPUs (AMD EPYC).", "HSE06 band edges of a bulk crystal in our DFT code (10 atoms): 11 s on 16 vCPUs (AMD EPYC).", "r²SCAN+rVV10 relaxation of a slab in our DFT code, 7 runs (80 to 180 atoms): 28 to 451 s each on 16 vCPUs (AMD EPYC).", "r²SCAN+rVV10 single point of a slab in our DFT code, 7 runs (80 to 180 atoms): 100 to 606 s each on 16 vCPUs (Intel Xeon)."]}